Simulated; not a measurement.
{"property": "local vibrational modes of a defect", "host": "hafnon, HfSiO₄", "formula": "HfSiO4", "defect": "B on a site of Si paired with La on a site of Hf", "symbol": "B_Si–La_Hf", "charge": "-1", "space_group_of_the_host": "I4_1/amd", "series": ["Local modes of B on a site of Si paired with another defect, in hafnon, HfSiO₄", "Local modes of B_Si–La_Hf in hafnon, HfSiO₄, by charge", "Local modes of B_Si–La_Hf(-1) across hosts"], "method": "Every value is calculated by DFT, and not measured, in the plane-wave PAW program VASP 6.6.1, and is in the meta-GGA r²SCAN unless it's under another method's name. The cell has 96 sites, on the lattice of r²SCAN in our DFT code, with one mean-value k-point, a cutoff of 500 eV and the PAW files B_GW, Hf_sv_GW, La_GW, O_GW_new and Si. Its charge has a uniform background, and its forces no correction for that. Each run began with a rough one in PBEsol, from neutral atoms, whose mismatch in charge can set off a BRMIX warning there. The form and spin that it starts from were the lowest at this charge in HSE06, in a search of many sites, shapes and spins in our DFT code, on an earlier build, in which this charge is stable for some Fermi levels. That leaves out states whose carrier spreads into the host's bands. Such a search misses a lower form in about 4% of cases. r²SCAN relaxed that start, and moved the light atom (B#1) by ±0.02 Å along three axes. The other force constants began as the perfect supercell's in r²SCAN, with guessed springs for new bonds. Those that a local mode needs were then calculated, by further moves along it, until at least 95% of it lay along calculated moves. That analysis is by our own code. To compare methods, the screened hybrid HSE06 and the GGAs PBEsol and RPBE were each set to relax the defect in that cell, and to move it there along the highest of those modes, up to three (only the highest of a degenerate set), allowing for a small change in their shape. All keep that one lattice. Each method's own would change its values. There is no dispersion term, spin–orbit coupling, temperature or zero-point expansion of the lattice.", "lab_check": "For modes of heavier atoms, r²SCAN passed a check against 45 measured lines in semiconductors, with none in an oxide. It found no mode for one. Its harmonic values of the rest were 2.0% off on average and 9% at worst, and its changes between defects in one host were 8% off, with the right sign in 269 of the 270 that were over 3%. HSE06 was about 2% off, and PBEsol and RPBE 3 to 4% too low. Over both H and heavier atoms, 45 isotope shifts were 4.6% off. Most of the measured lines were read in abstracts, reviews and tables, and no mode in a gap of the host's bands was among them.", "known_error": "In 95 defects in oxides, nitrides and other crystals with wide gaps, a cell of about twice this size changed local modes by 0.5% on average and 2.6% at most, but for one that relaxed otherwise. A 2×2×2 k-mesh changed those of about 120 defects by 0.2% on average and 3% at most. Harder PAW files at 950 eV changed 115 defects' modes by 0.5% on average and 7% at most. Moving every atom changed three defects' by at most 0.2%. A mode near a band's edge can count as local in one cell and not in another, and one can be missed if it's weakly localised, above all in a gap, or if it lies mostly on a displaced neighbour. Under 1,000 cm⁻¹ HSE06's values, which come from its forces, are now and then rough. ", "definitions": "A local mode here lies outside the perfect crystal's phonon bands (over 1% above their top, or in a gap and 2.5% clear of them), and has at least 30% of its kinetic energy on the light atoms and their neighbours. The defect's other atoms may have modes of their own, which are given apart, and only where they were calculated and lie over 2% above the bands. The point group is that of the atoms within about 3 Å of the defect, to 0.05 Å. Modes that it makes degenerate are given as one, at their mean, since the cell's shape and its k-points can split them, and can lower the point group too. Wavenumbers are harmonic unless they're called anharmonic, and are for each element's commonest isotope. Whether a mode shows in infrared absorption or Raman scattering isn't calculated. A light atom's force constants and own wavenumbers are with every other atom held, along its three principal axes, and aren't lines of a spectrum. Its quartiles are those of the wavenumbers among which its kinetic energy along that axis is shared once all atoms move. Inside the host's bands these are rough, since they rest mostly on the perfect crystal's force constants, and are no sharp lines. A small v is a vacancy.", "notes": ["PBEsol has no value for a mode that may mix strongly with others in that method, or that it found unstable.", "RPBE has no value for a mode that may mix strongly with others in that method, or that it found unstable."], "structure_in_r²SCAN": {"shape": "One La lies on an 8-fold site of Hf, with 8 O at 2.29 to 2.49 Å. One B lies on a 4-fold site of Si, with 4 O at 1.46 to 1.49 Å. Those two atoms are 3.67 Å apart.", "point_group": "Cs", "atoms_Å": {"B#1": "0.000 0.000 0.000", "O#2": "-0.098 1.144 0.903", "O#3": "-0.098 -1.144 0.903", "O#4": "1.116 0.000 -0.977", "O#5": "-0.918 0.001 -1.170", "La#6": "-3.302 -0.001 -1.611"}, "largest_force_left_eV/Å": 0.008}, "electrons_in_r²SCAN": {"net_spin_μB": 1, "moments_in_the_atoms'_spheres_μB": {"O#4": 0.42, "O#5": 0.4}, "least_gap_within_one_spin_at_the_k_point_eV": 1.15, "energies_of_other_net_spins_above_it_unrelaxed_eV": {"3 μB": 5.79}}, "top_of_the_host's_phonon_bands_in_r²SCAN": "1117 cm⁻¹, from the force constants of a perfect cell of 180 sites. Those lack the long-range field of the longest longitudinal optical waves, which may lie higher, or in a gap. Without that field a gap among the optical bands can also close, and a mode in it then isn't listed.", "local_modes": [{"r²SCAN_wavenumber_cm⁻¹": 743, "degeneracy": 1, "lies": "in the gap between the host's phonon bands, from 681 to 877 cm⁻¹", "shares_of_its_kinetic_energy": {"B#1": 0.72, "O#5": 0.12, "O#4": 0.08, "O#2": 0.02, "O#3": 0.02}, "moves_for_a_longest_of_1": {"B#1": "0.98 0.00 0.18", "O#2": "-0.15 0.03 -0.03", "O#3": "-0.15 -0.03 -0.03", "O#4": "-0.21 0.00 0.17", "O#5": "-0.28 0.00 -0.17"}, "changes_of_bonds_with_those_moves": {"B#1–O#4": -0.89, "B#1–O#5": 1.06}, "direction_of_B#1's_move": "80° from the c axis", "isotopes_in_r²SCAN": [{"change": "¹⁰B in place of ¹¹B at B#1", "wavenumber_cm⁻¹": 769, "shift_cm⁻¹": 26.6}], "by_method_cm⁻¹": {"r²SCAN": 743, "HSE06": 760, "PBEsol": 769, "RPBE": 772}, "methods'_range_as_%_of_their_mean": 3.8}, {"r²SCAN_wavenumber_cm⁻¹": 698, "degeneracy": 1, "lies": "in the gap between the host's phonon bands, from 681 to 877 cm⁻¹, but so near them that the longest longitudinal optical waves, which the cell lacks, may reach it", "motion": "It's mostly a motion of other atoms, with under a tenth of its kinetic energy on B#1.", "shares_of_its_kinetic_energy": {"O#4": 0.2, "O#2": 0.14, "O#3": 0.14, "O#5": 0.13, "B#1": 0.09}, "moves_for_a_longest_of_1": {"B#1": "0.29 0.00 -0.75", "O#2": "-0.12 -0.66 0.50", "O#3": "-0.12 0.66 0.50", "O#4": "0.96 0.00 -0.29", "O#5": "-0.79 0.00 -0.16"}, "changes_of_bonds_with_those_moves": {"B#1–O#2": 0.28, "B#1–O#3": 0.28, "B#1–O#4": 0.2, "B#1–O#5": 0.21}, "isotopes_in_r²SCAN": [{"change": "¹⁰B in place of ¹¹B at B#1", "wavenumber_cm⁻¹": 701, "shift_cm⁻¹": 2.7}], "by_method_cm⁻¹": {"r²SCAN": 698, "HSE06": 718}, "methods'_range_as_%_of_their_mean": 2.8}], "light_atoms_in_r²SCAN": [{"atom": "B#1", "neighbours_Å": {"O#2": 1.461, "O#3": 1.461, "O#4": 1.483, "O#5": 1.488}, "principal_axes": [{"axis": "0.15 0.00 -0.99", "force_constant_eV/Å²": 30.6, "own_wavenumber_cm⁻¹": 870, "quartiles_cm⁻¹": [700, 920, 960]}, {"axis": "0.00 -1.00 0.00", "force_constant_eV/Å²": 25.5, "own_wavenumber_cm⁻¹": 794, "quartiles_cm⁻¹": [600, 870, 910]}, {"axis": "0.99 0.00 0.15", "force_constant_eV/Å²": 18.2, "own_wavenumber_cm⁻¹": 671, "quartiles_cm⁻¹": [590, 740, 740]}]}], "bonds_by_method_Å": {"mean from B#1 to O#2, O#3, O#4 and O#5": {"r²SCAN": 1.473, "HSE06": 1.468, "PBEsol": 1.479, "RPBE": 1.477}}, "host_crystal": {"primitive_cell_Å": ["3.2906 3.2906 2.9854", "-3.2906 -3.2906 2.9854", "3.2906 -3.2906 -2.9854"], "supercell_matrices": {"96 sites": [[-2, 0, 0], [0, 0, -2], [-2, -2, -2]]}}, "run_times": ["r²SCAN relaxation, force constants and local modes, in VASP, in the small cell (96 atoms): 15,429 s on 16 vCPUs (AMD EPYC).", "HSE06 relaxation and displacements, in VASP, in the small cell (96 atoms): 8,430 s on 32 vCPUs (AMD EPYC).", "PBEsol relaxation and displacements, in VASP, in the small cell (96 atoms): 1,959 s on 16 vCPUs (Intel Xeon).", "RPBE relaxation and displacements, in VASP, in the small cell (96 atoms): 1,711 s on 16 vCPUs (Intel Xeon).", "r²SCAN single point at another spin, in VASP, in the small cell, begun again by direct minimisation as density mixing had failed (96 atoms): 2,679 s on 16 vCPUs (Intel Xeon)."]}